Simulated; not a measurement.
{"formula": "K2Au2Se3", "space_group": "C2/c", "property": "Bader charges", "method": {"name": "r²SCAN+rVV10, with Bader's analysis of the density", "program": "our DFT code", "known_error": "In our tests on over 100 crystals, our DFT code's and VASP's mean charges of an element differed by 0.01 e in the median, and by about 0.3 e at most, in perchlorates, where our DFT code's match a calculation with all the electrons."}, "notes": ["Sites are numbered by element in the order of the structure's list, and are given only where an element's atoms differ by 0.05 e or more.", "A Bader charge is not an oxidation state: in a salt it's usually smaller, and in an alloy it also counts how the atoms share the space.", "Our own script averages the atoms' charges, and gives any maximum of the density on a bond between two like atoms of a non-metal or metalloid to those atoms.", "The values leave out spin–orbit coupling.", "The remaining notes are on the crystal's structure and ground state.", "The gap in r²SCAN+rVV10 is typically 20 to 30% too narrow, by our tests."], "values": {"mean_charges_e": {"K": 0.82, "Au": -0.15, "Se": -0.45}, "charges_of_unlike_sites_e": {"Se1": -0.52, "Se2": -0.41}, "mean_basin_volumes_Å3": {"K": 22.1, "Au": 29.6, "Se": 32.9}}, "structure": {"cell": {"a": 9.466, "b": 12.434, "c": 6.88, "beta": 91.79}, "sites": [["K", "8f", 0.2507, 0.1122, 0.3615], ["Au", "8f", 0.074, 0.2165, 0.9623], ["Se", "4e", 0, 0.929, 0.25], ["Se", "8f", 0.1192, 0.3643, 0.1855]], "relaxed_in": "r²SCAN+rVV10", "starting_structure": "a guess, made by putting other elements into another crystal's structure, and relaxing or resizing it with learned potentials"}, "ground_state": {"method": "r²SCAN+rVV10", "program": "our DFT code", "energy_above_hull_meV_per_atom": 51, "magnetic_order": "none"}, "run_times": {"this_property": ["Our DFT code, r²SCAN+rVV10 single point with Bader charges (14 atoms, 96 k-points): 23 s on 16 vCPUs (Intel Xeon)."]}}